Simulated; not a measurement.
{"material": "F-43m SiGe(110) on F-43m ScPdSb(110)", "family": "junctions of semiconductors and insulators", "design": {"substrate": "ScPdSb", "film": "SiGe", "fit": 1}, "method": "One abrupt interface between two stoichiometric slabs in vacuum, at 0 K, with the film strained to the substrate. Indices are on the axes of each space group's standard setting. Each crystal was relaxed beforehand in r²SCAN+rVV10 in VASP. The learned potential PET-MAD ranked its faces and endings, and with D3 chose the arrangement, and but for magnetic metals and some other magnets set the film's thinning and inner displacements and each slab's far face, which DFT holds as they are. r²SCAN+rVV10 in our DFT code (PAW, 480 eV, dipole correction) relaxed up to 6 Å on each side of the interface, and the same atoms of each slab alone, for up to three pairs of endings. The values are those of the pair with the highest work of separation less the cost of its two cuts, which is the potential's less what the bare slabs gain in DFT. Band edges are those of the unstrained bulk crystals in HSE06, plus any spin–orbit shift from r²SCAN in VASP, lined up by the atoms' potentials in each slab's middle, and followed to the interface along any field there.", "check_against_measurements": {"summary": "The valence offsets were compared with published measurements on 103 pairs, whatever face was measured, and the conduction offsets on 40, many of them derived from measured gaps. They were 0.91 and 0.93 eV off (root mean square). Half of the valence offsets were within 0.38 eV, but 19 missed by over 1 eV, and the worst by 3.9 eV. Sorted afterwards, those with a face that is said to be made neutral by a partly filled plane, or with a warning of a field, did no better than predicting no change, and those with a gap of over 6 eV were about 1.2 eV off. The work and the dipole are unchecked. About a fifth of the library was added after this comparison: most of its magnets, ordered alloys and semimetals, every crystal of over 24 atoms, and those with Pr, Nd or a noble gas.", "properties": {"valence offset": {"bar": "missed, with a mean error in a change of 0.92 eV, against a bar of 0.35 and 1.76 for predicting no change", "least_change_taken_as_resolved": "0.95 eV"}, "conduction offset": {"bar": "missed, with a mean error in a change of 0.70 eV, against a bar of 0.35 and 1.42 for predicting no change", "least_change_taken_as_resolved": "0.95 eV"}}}, "known_limit": "Our DFT code often warns that a k-mesh, which is shifted off Γ, lacks the crystal's symmetry. For 107 bulk crystals with that warning, the HSE06 gaps were within 0.1 eV of VASP's. Its effect on the slabs is untested.", "warnings": ["Nothing tests how far the two crystals would react in time, or whether this interface could be grown. Other faces, endings or oxygen contents can give very different values."], "caution": "Some of these results are doubtful; see the notes after them.", "substrate": {"formula": "ScPdSb", "space_group": "F-43m", "lattice_lengths_A": [6.328, 6.328, 6.328], "face": "(110)", "cells_in_the_ending": 1, "outer_planes_before_relaxing": "ScPdSb, ScPdSb at 2.2 Å", "on_the_relaxed_bare_face": "each element's outermost atom lies at a depth of 0.0 Å for Sb, 0.3 Å for Sc and 0.3 Å for Pd", "hse06_gap_eV": 0.4, "r2scan_rvv10_gap_without_spin_orbit_coupling_eV": 0.33, "spin_orbit_coupling_included": true, "bare_ionisation_energy_eV": 3.98, "bare_electron_affinity_eV": 3.58}, "film": {"formula": "SiGe", "space_group": "F-43m", "lattice_lengths_A": [5.53, 5.53, 5.53], "face": "(110)", "cells_in_the_ending": 1, "outer_planes_before_relaxing": "SiGe, SiGe at 2.0 Å", "on_the_relaxed_bare_face": "each element's outermost atom lies at a depth of 0.0 Å for Ge and 0.8 Å for Si", "note": "The lattice lengths are the unstrained crystal's, and the bare levels the strained film's.", "hse06_gap_eV": 1.01, "r2scan_rvv10_gap_without_spin_orbit_coupling_eV": 0.72, "spin_orbit_coupling_included": true, "bare_ionisation_energy_eV": 5.15, "bare_electron_affinity_eV": 4.14}, "fit": "4 cells of SiGe(110) on 3 of ScPdSb(110), with [1-10] along [1-1-2], in 84.9 Å² and 194 atoms; the film is strained by −0.9% and −0.9% in the plane and +0.7% along its normal", "values": {"valence_offset_eV": -0.18, "conduction_offset_eV": 0.43, "work_of_separation_J_per_m2": 1.89, "shortest_distance_across_A": 2.45, "interface_dipole_eV": 0.99, "alignment": "straddling (type I), with the lower conduction edge in ScPdSb and the higher valence edge in ScPdSb"}, "standard_errors": {}, "definitions": {"valence_offset_eV": "The film's valence edge less the substrate's.", "conduction_offset_eV": "The film's conduction edge less the substrate's.", "work_of_separation_J_per_m2": "The energy to part the interface into two relaxed slabs, with the film still strained.", "shortest_distance_across_A": "The shortest distance between an atom of the substrate and one of the film.", "interface_dipole_eV": "How far joining raises the film's levels against the substrate's, from where a common vacuum level puts them."}, "search": ["the learned potential PET-MAD, with D3's dispersion, relaxed 32 placings, and has a work of separation of 1.95 J/m² for this one", "ScPdSb ends, before relaxing and in one cell of its face, in ScPdSb, ScPdSb at 2.2 Å", "SiGe ends, before relaxing and in one cell of its face, in SiGe, SiGe at 2.0 Å", "the far face of SiGe, away from the interface, is capped with hydrogen, which the count of atoms includes"], "other_endings": [], "bonding": "shortest distance across 2.45 Å (Si–Pd, the film's atom first); contacts within 1.17 times their covalent radii and 0.7 Å of both atoms' shortest: Si–Pd 2.4 per nm² at 2.45–2.56 Å, Ge–Sc 2.4 per nm² at 2.60–2.77 Å, Si–Sc 3.5 per nm² at 2.62–3.22 Å, Si–Sb 1.2 per nm² at 2.64 Å, Ge–Sb 2.4 per nm² at 2.74 Å, Ge–Pd 2.4 per nm² at 2.74–2.79 Å", "structure": {"cell_A": [[4.475, 6.328, 0.0], [-8.949, 6.328, 0.0], [0.0, 0.0, 60.48]], "symbols": "Sc Pd Sb Sc Pd Sb Sc Pd Sb Sc Pd Sb Sc Pd Sb Sc Pd Sb Sc Pd Sb Sc Pd Sb Sc Pd Sb Sc Pd Sb Sc Pd Sb Sc Pd Sb Sc Pd Sb Sc Pd Sb Sc Pd Sb Sc Pd Sb Sc Pd Sb Sc Pd Sb Sc Pd Sb Sc Pd Sb Sc Pd Sb Sc Pd Sb Sc Pd Sb Sc Pd Sb Sc Pd Sb Sc Pd Sb Sc Pd Sb Sc Pd Sb Sc Pd Sb Sc Pd Sb Ge Si Ge Si Ge Si Ge Si Ge Si Ge Si Ge Si Ge Si Ge Si Ge Si Ge Si Ge Si H H Ge Si Ge Si Ge Si Ge Si Ge Si Ge Si Ge Si Ge Si Ge Si Ge Si Ge Si Ge Si H H Ge Si Ge Si Ge Si Ge Si Ge Si Ge Si Ge Si Ge Si Ge Si Ge Si Ge Si Ge Si H H Ge Si Ge Si Ge Si Ge Si Ge Si Ge Si Ge Si Ge Si Ge Si Ge Si Ge Si Ge Si H H", "substrate_atoms": 90, "positions_from_the_learned_potential_A": [[-2.23, 9.43, 7.81], [-4.47, 7.83, 7.79], [-2.23, 6.23, 7.53], [-4.47, 6.32, 9.89], [-2.24, 11.07, 9.95], [-4.47, 9.5, 9.91], [-2.24, 9.49, 12.15], [-4.47, 7.91, 12.15], [-2.24, 6.33, 12.15], [-4.47, 6.33, 14.39], [-2.24, 11.07, 14.39], [-4.47, 9.49, 14.39], [-2.24, 9.49, 16.63], [-4.47, 7.91, 16.63], [-2.24, 6.33, 16.63], [-4.47, 6.33, 18.87], [-6.71, 4.75, 18.87], [-4.47, 9.49, 18.87], [-2.24, 9.49, 21.1], [-4.47, 7.91, 21.1], [-2.24, 6.33, 21.1], [-4.48, 6.31, 23.32], [-2.25, 11.05, 23.35], [-4.48, 9.48, 23.34], [-2.28, 9.46, 25.65], [-4.52, 7.85, 25.53], [-2.22, 6.34, 25.59], [-4.64, 6.22, 27.73], [-2.29, 10.59, 28.29], [-4.62, 9.37, 27.79], [-6.71, 9.43, 7.81], [0.01, 1.5, 7.79], [-6.7, 6.23, 7.53], [-4.47, 12.65, 9.89], [2.24, 4.74, 9.95], [0.0, 3.17, 9.91], [2.24, 3.16, 12.15], [-0.0, 1.58, 12.15], [-6.71, 6.33, 12.15], [-8.95, 6.33, 14.39], [2.24, 4.75, 14.39], [0.0, 3.16, 14.39], [2.24, 3.16, 16.63], [0.0, 1.58, 16.63], [-6.71, 6.33, 16.63], [0.0, 0.0, 18.87], [2.24, 4.75, 18.87], [0.0, 3.16, 18.87], [-6.71, 9.49, 21.1], [0.0, 1.58, 21.1], [-6.71, 6.33, 21.1], [-4.47, 12.65, 23.32], [2.24, 4.74, 23.31], [0.0, 3.18, 23.32], [2.23, 3.16, 25.52], [0.01, 1.6, 25.54], [-6.76, 6.24, 25.61], [-4.46, 12.64, 27.7], [2.22, 4.86, 27.72], [0.03, 3.21, 27.78], [-2.23, 3.11, 7.81], [0.01, 7.83, 7.79], [2.25, 6.23, 7.53], [0.0, 6.32, 9.89], [-2.24, 4.74, 9.95], [-4.47, 3.17, 9.91], [-2.24, 3.16, 12.15], [0.0, 7.91, 12.15], [2.24, 6.33, 12.15], [0.0, 6.33, 14.39], [-2.24, 4.75, 14.39], [-4.47, 3.16, 14.39], [-2.24, 3.16, 16.63], [0.0, 7.91, 16.63], [2.24, 6.33, 16.63], [-0.0, 6.33, 18.87], [-2.24, 4.75, 18.87], [-4.47, 3.16, 18.87], [-2.24, 3.16, 21.1], [0.0, 7.91, 21.1], [2.24, 6.33, 21.1], [0.0, 6.33, 23.31], [-2.24, 4.76, 23.34], [-4.48, 3.18, 23.32], [-2.19, 3.2, 25.55], [0.0, 7.91, 25.51], [2.25, 6.35, 25.5], [0.13, 6.44, 27.81], [-2.13, 4.89, 27.85], [-4.32, 3.21, 27.65], [1.87, 6.21, 51.71], [-2.59, 2.25, 51.73], [-1.47, 6.2, 49.77], [2.99, 5.42, 49.78], [1.89, 6.2, 47.81], [-0.36, 5.42, 47.81], [-1.47, 6.2, 45.84], [2.99, 5.41, 45.84], [1.88, 6.2, 43.87], [-0.36, 5.41, 43.87], [-5.95, 9.36, 41.9], [2.99, 5.41, 41.9], [1.88, 6.2, 39.94], [-0.36, 5.41, 39.94], [-1.47, 6.2, 37.97], [2.99, 5.41, 37.97], [1.88, 6.2, 36.0], [-0.36, 5.41, 36.0], [-1.42, 6.15, 33.99], [2.96, 5.44, 34.01], [1.91, 6.17, 31.97], [-0.38, 5.47, 31.9], [-1.55, 6.4, 29.98], [3.0, 5.37, 29.97], [2.61, 5.68, 52.95], [-3.33, 2.77, 52.92], [-2.61, 9.37, 51.71], [-7.07, 5.41, 51.73], [-5.94, 9.36, 49.77], [-1.48, 8.58, 49.78], [-2.59, 9.36, 47.81], [-4.84, 8.58, 47.81], [-5.95, 9.36, 45.84], [-1.48, 8.58, 45.84], [-2.59, 9.36, 43.87], [-4.84, 8.58, 43.87], [-1.47, 6.2, 41.9], [-1.48, 8.58, 41.9], [-2.59, 9.36, 39.94], [-4.84, 8.58, 39.94], [-5.95, 9.36, 37.97], [-1.48, 8.58, 37.97], [-2.59, 9.36, 36.0], [-4.84, 8.58, 36.0], [-5.99, 9.39, 34.07], [-1.45, 8.54, 34.04], [-2.65, 9.38, 32.18], [-4.85, 8.55, 32.18], [-5.89, 9.32, 30.2], [-1.73, 8.88, 30.05], [-1.86, 8.85, 52.95], [-7.8, 5.93, 52.92], [-0.37, 3.05, 51.71], [-0.36, 5.41, 51.73], [-3.71, 3.03, 49.77], [0.76, 2.25, 49.78], [-0.35, 3.03, 47.81], [-2.6, 2.25, 47.81], [-3.71, 3.03, 45.84], [0.76, 2.25, 45.84], [-0.35, 3.03, 43.87], [-2.6, 2.25, 43.87], [-8.18, 6.2, 41.9], [0.76, 2.25, 41.9], [-0.35, 3.03, 39.94], [-2.6, 2.25, 39.94], [-3.71, 3.03, 37.97], [0.76, 2.25, 37.97], [-0.35, 3.03, 36.0], [-2.6, 2.25, 36.0], [-3.67, 3.0, 34.0], [0.71, 2.31, 33.98], [-0.32, 3.04, 31.9], [-2.54, 2.21, 32.0], [-3.93, 3.2, 30.36], [0.87, 2.04, 29.98], [0.37, 2.52, 52.95], [-1.09, 5.93, 52.92], [-4.84, 6.21, 51.71], [-4.83, 8.58, 51.73], [-8.18, 6.2, 49.77], [-3.72, 5.42, 49.78], [-4.83, 6.2, 47.81], [-7.07, 5.42, 47.81], [-8.18, 6.2, 45.84], [-3.72, 5.41, 45.84], [-4.83, 6.2, 43.87], [-7.07, 5.41, 43.87], [-3.71, 3.03, 41.9], [-3.72, 5.41, 41.9], [-4.83, 6.2, 39.94], [-7.07, 5.41, 39.94], [-8.18, 6.2, 37.97], [-3.72, 5.41, 37.97], [-4.83, 6.2, 36.0], [-7.07, 5.41, 36.0], [-8.23, 6.25, 34.08], [-3.67, 5.38, 34.08], [-4.82, 6.2, 32.2], [-7.06, 5.41, 32.21], [-7.95, 5.91, 30.09], [-3.79, 5.58, 30.15], [-4.1, 5.68, 52.95], [-5.56, 9.1, 52.92]], "relaxed_positions_A": [[-2.23, 9.43, 7.81], [-4.47, 7.83, 7.79], [-2.23, 6.23, 7.53], [-4.47, 6.32, 9.89], [-2.24, 11.07, 9.95], [-4.47, 9.5, 9.91], [-2.24, 9.49, 12.15], [-4.47, 7.91, 12.15], [-2.24, 6.33, 12.15], [-4.47, 6.33, 14.39], [-2.24, 11.07, 14.39], [-4.47, 9.49, 14.39], [-2.24, 9.49, 16.63], [-4.47, 7.91, 16.63], [-2.24, 6.33, 16.63], [-4.47, 6.33, 18.87], [-6.71, 4.75, 18.87], [-4.47, 9.49, 18.87], [-2.24, 9.49, 21.1], [-4.47, 7.91, 21.1], [-2.24, 6.33, 21.1], [-4.48, 6.31, 23.33], [-2.24, 11.05, 23.36], [-4.47, 9.47, 23.35], [-2.26, 9.44, 25.67], [-4.5, 7.85, 25.53], [-2.2, 6.35, 25.55], [-4.52, 6.2, 27.76], [-2.23, 10.59, 28.24], [-4.61, 9.34, 27.84], [-6.71, 9.43, 7.81], [0.01, 1.5, 7.79], [-6.7, 6.23, 7.53], [-4.47, 12.65, 9.89], [2.24, 4.74, 9.95], [0.0, 3.17, 9.91], [2.24, 3.16, 12.15], [0.0, 1.58, 12.15], [-6.71, 6.33, 12.15], [-8.95, 6.33, 14.39], [2.24, 4.75, 14.39], [0.0, 3.16, 14.39], [2.24, 3.16, 16.63], [0.0, 1.58, 16.63], [-6.71, 6.33, 16.63], [0.0, 0.0, 18.87], [2.24, 4.75, 18.87], [0.0, 3.16, 18.87], [-6.71, 9.49, 21.1], [0.0, 1.58, 21.1], [-6.71, 6.33, 21.1], [-4.46, 12.65, 23.33], [2.26, 4.74, 23.31], [0.02, 3.17, 23.32], [2.25, 3.17, 25.56], [0.05, 1.59, 25.54], [-6.73, 6.21, 25.65], [-4.47, 12.63, 27.73], [2.24, 4.89, 27.7], [0.07, 3.21, 27.79], [-2.23, 3.11, 7.81], [0.01, 7.83, 7.79], [2.25, 6.23, 7.53], [0.0, 6.32, 9.89], [-2.24, 4.74, 9.95], [-4.47, 3.17, 9.91], [-2.24, 3.16, 12.15], [0.0, 7.91, 12.15], [2.24, 6.33, 12.15], [0.0, 6.33, 14.39], [-2.24, 4.75, 14.39], [-4.47, 3.16, 14.39], [-2.24, 3.16, 16.63], [0.0, 7.91, 16.63], [2.24, 6.33, 16.63], [0.0, 6.33, 18.87], [-2.24, 4.75, 18.87], [-4.47, 3.16, 18.87], [-2.24, 3.16, 21.1], [0.0, 7.91, 21.1], [2.24, 6.33, 21.1], [0.01, 6.33, 23.32], [-2.22, 4.75, 23.32], [-4.47, 3.17, 23.33], [-2.16, 3.2, 25.54], [0.03, 7.91, 25.52], [2.26, 6.36, 25.49], [0.12, 6.38, 27.8], [-2.07, 4.85, 27.73], [-4.28, 3.17, 27.71], [1.82, 6.26, 51.74], [-2.64, 2.3, 51.76], [-1.51, 6.25, 49.8], [2.95, 5.46, 49.81], [1.84, 6.25, 47.84], [-0.41, 5.46, 47.84], [-1.52, 6.25, 45.87], [2.95, 5.46, 45.87], [1.84, 6.25, 43.9], [-0.41, 5.46, 43.9], [-5.99, 9.41, 41.93], [2.95, 5.46, 41.93], [1.84, 6.25, 39.96], [-0.41, 5.46, 39.96], [-1.52, 6.25, 38.0], [2.95, 5.46, 38.0], [1.84, 6.25, 36.03], [-0.41, 5.46, 36.03], [-1.46, 6.2, 34.0], [2.91, 5.49, 34.04], [1.88, 6.2, 31.98], [-0.42, 5.53, 31.91], [-1.63, 6.39, 29.95], [2.97, 5.39, 29.99], [2.57, 5.73, 52.98], [-3.37, 2.82, 52.95], [-2.65, 9.42, 51.74], [-7.11, 5.46, 51.76], [-5.99, 9.41, 49.8], [-1.52, 8.63, 49.81], [-2.63, 9.41, 47.84], [-4.88, 8.63, 47.84], [-5.99, 9.41, 45.87], [-1.52, 8.63, 45.87], [-2.63, 9.41, 43.9], [-4.88, 8.63, 43.9], [-1.52, 6.25, 41.93], [-1.52, 8.63, 41.93], [-2.63, 9.41, 39.96], [-4.88, 8.63, 39.96], [-5.99, 9.41, 38.0], [-1.52, 8.63, 38.0], [-2.63, 9.41, 36.03], [-4.88, 8.63, 36.03], [-6.04, 9.45, 34.11], [-1.49, 8.59, 34.05], [-2.7, 9.43, 32.18], [-4.9, 8.59, 32.24], [-5.93, 9.33, 30.24], [-1.73, 8.88, 30.07], [-1.91, 8.9, 52.98], [-7.84, 5.98, 52.95], [-0.41, 3.1, 51.74], [-0.4, 5.46, 51.76], [-3.75, 3.08, 49.8], [0.71, 2.3, 49.81], [-0.4, 3.08, 47.84], [-2.64, 2.3, 47.84], [-3.75, 3.08, 45.87], [0.71, 2.3, 45.87], [-0.4, 3.08, 43.9], [-2.64, 2.3, 43.9], [-8.23, 6.25, 41.93], [0.71, 2.3, 41.93], [-0.4, 3.08, 39.96], [-2.64, 2.3, 39.96], [-3.75, 3.08, 38.0], [0.71, 2.3, 38.0], [-0.4, 3.08, 36.03], [-2.64, 2.3, 36.03], [-3.71, 3.05, 34.03], [0.67, 2.35, 34.02], [-0.34, 3.09, 31.93], [-2.56, 2.24, 32.04], [-3.97, 3.26, 30.42], [0.84, 2.06, 30.04], [0.33, 2.57, 52.98], [-1.13, 5.98, 52.95], [-4.89, 6.26, 51.74], [-4.88, 8.62, 51.76], [-8.23, 6.25, 49.8], [-3.76, 5.46, 49.81], [-4.87, 6.25, 47.84], [-7.12, 5.46, 47.84], [-8.23, 6.25, 45.87], [-3.76, 5.46, 45.87], [-4.87, 6.25, 43.9], [-7.12, 5.46, 43.9], [-3.75, 3.08, 41.93], [-3.76, 5.46, 41.93], [-4.87, 6.25, 39.96], [-7.12, 5.46, 39.96], [-8.23, 6.25, 38.0], [-3.76, 5.46, 38.0], [-4.87, 6.25, 36.03], [-7.12, 5.46, 36.03], [-8.29, 6.3, 34.11], [-3.7, 5.42, 34.13], [-4.88, 6.25, 32.28], [-7.12, 5.46, 32.25], [-7.95, 5.93, 30.1], [-3.9, 5.64, 30.25], [-4.15, 5.73, 52.98], [-5.61, 9.14, 52.95]], "largest_force_eV_per_A": 0.033}, "notes_on_the_results": {"warnings": ["Alone, the slab of SiGe has states deep in its gap, as a face that isn't fully reconstructed does. Its bare levels, the dipole and the work may therefore be far from a real surface's, and so may the line-up where the crystals hardly bond."]}, "run_times": ["structure search with the learned potential PET-MAD and D3 (194 atoms): 265 s on 16 vCPUs (Intel Xeon).", "r²SCAN+rVV10 potentials and edges of a bulk crystal in our DFT code, 2 runs (2 to 3 atoms): 3 to 10 s each on 16 vCPUs (AMD EPYC, Intel Xeon).", "HSE06 band edges of a bulk crystal in our DFT code, 2 runs (2 to 3 atoms): 4 to 9 s each on 16 vCPUs (AMD EPYC).", "r²SCAN+rVV10 relaxation of a slab in our DFT code, 3 runs (90 to 194 atoms): 87 to 1,072 s each on 16 vCPUs (Intel Xeon).", "r²SCAN+rVV10 single point of a slab in our DFT code, 3 runs (90 to 194 atoms): 75 to 487 s each on 16 vCPUs (Intel Xeon)."]}